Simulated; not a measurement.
{"formula": "FePd4Cu", "space_group": "Cmmm", "property": "orbital make-up of the electronic states", "method": {"name": "r²SCAN, with Löwdin's projections of the states", "program": "our DFT code", "known_error": "In our tests on 61 crystals, our DFT code and VASP agreed within 0.05 eV on a centre and 1 point on a share nine times in ten, but another choice of orbitals often changes a share by 10 to 60% of itself, and typically moves a centre by 0.1 eV, or by 0.3 for an early metal's d and 0.7 for a metal's p."}, "notes": ["Our DFT code projects the states on free atoms' orbitals, made orthogonal by Löwdin's method, and our own script averages over energy, so counts and shares are approximate.", "A shell's centre is the mean energy of the middle 80% of its filled states, over all its element's atoms, and its marks are the means around their 10% and 90% points. Its count includes its share of the bonds, so a formally empty shell has one too.", "Energies are from the Fermi level, and states are counted down to −12 eV. A shell may have gaps between its marks, so its centre is a mean and needn't be a level. Weight in a distant band can pull a mark far out, and the centre too.", "Densities of states are of both spins, and are converged to about 5%, except beside narrow peaks and in dips. Those at the Fermi level are averaged over about 0.1 eV, so beside a steep edge they take in its tail.", "The rest of the states lies in shells that aren't named, such as most elements' outer s, or in no orbital, as between the atoms. Most metals' empty p shells aren't projected on, so their neighbours' counts and shares take in part of that weight.", "The remaining notes are on the crystal's structure and ground state.", "r²SCAN can give a metal moments that are too large, or that the real one lacks, and can choose the wrong order."], "structure": {"cell": {"a": 3.944, "b": 10.829, "c": 3.933}, "sites": [["Fe", "2a", 0, 0, 0], ["Pd", "4i", 0, 0.3439, 0], ["Pd", "4j", 0, 0.1575, 0.5], ["Cu", "2c", 0.5, 0, 0.5]], "relaxed_in": "r²SCAN", "starting_structure": "a guess, made by putting other elements into another crystal's structure, and relaxing or resizing it with learned potentials"}, "values": {"filled_shells": {"Fe 3d": {"electrons_per_atom": 6.3, "centre_eV": -4.06, "lower_mark_eV": -5.5, "upper_mark_eV": -1.3}, "Pd 4d": {"electrons_per_atom": 9.4, "centre_eV": -2.83, "lower_mark_eV": -4.9, "upper_mark_eV": -0.9}, "Cu 3d": {"electrons_per_atom": 9.7, "centre_eV": -2.46, "lower_mark_eV": -4.1, "upper_mark_eV": -1.1}}, "states_at_the_fermi_level_per_eV_per_atom": 0.49, "mean_states_per_eV_per_atom_in_ranges_from_the_fermi_level": {"−1.5 to 0 eV": 1.31, "−0.3 to 0 eV": 0.51, "0 to 0.3 eV": 0.49, "0 to 1.5 eV": 0.65}, "shares_at_the_fermi_level_percent": {"Pd 4d": 47, "Fe 3d": 22, "Cu 3d": 6, "the rest": 25}, "states_at_the_fermi_level_per_eV_per_atom_of_its_element": {"Fe 3d": 0.66, "Pd 4d": 0.35, "Cu 3d": 0.16}}, "ground_state": {"method": "r²SCAN", "program": "our DFT code", "energy_above_hull_meV_per_atom": 0, "magnetic_order": "ferromagnetic"}, "notes_on_the_results": {"notes": ["Within 1.5 eV of the Fermi level the density of states, per eV and atom and averaged over about 0.1 eV, is highest (2.07) at the lower end of that range. Within 1.5 eV of the Fermi level it is lowest (0.40) at the upper end of that range."]}, "run_times": {"this_property": ["Our DFT code, r²SCAN single point with density of states (6 atoms, 900 k-points, 5,508-point k-mesh for the density of states, spin-polarised): 48 s on 16 vCPUs (AMD EPYC)."]}}